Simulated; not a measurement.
{"title": "Diffusion of Re through HfC, as an interstitial", "series": ["Guests in HfC, between the sites", "Re in conducting carbides, between the sites"], "method": "Plane-wave PAW DFT in our DFT code, in a neutral periodic cell of the ideal crystal, of fixed size, at 0 K, with no zero-point energy or spin–orbit coupling. The learned potential PET-OMat-S 1.0 proposed starting structures, and gives none of the values. r²SCAN relaxed them with quicker settings: a 2×2×2 k-mesh, a smearing of 0.2 eV, coarser grids, larger cores for a host's late metals, and plane waves that fade out around 390 eV. r²SCAN's energies are single points at those structures, on a 5×5×5 mesh (interpolated from a coarser one) with that cutoff at 450 eV and a search for lower electronic and magnetic states, and are extrapolated from a smearing of 0.1 eV to none. PBEsol, RPBE and optB86b-vdW gave single points on the coarse mesh, with spin only where r²SCAN has moments and with those structures stretched to each one's own lattice, and take r²SCAN's correction for the mesh.", "search": "The potential found 6 forms and tried 32 paths between them. r²SCAN then made 14 relaxations, screened the saddles that could matter by single points, and made 5 climbing-image elastic bands, from bent starts. No saddle's vibrations were calculated. The search lets the guest push out a host atom that stays near, but adds no other defect to the ideal crystal. This is diffusion through the perfect lattice, while in a real film grain boundaries are often much faster.", "definitions": "The migration barrier is the highest saddle of the lowest path found on which the guest can travel without end, over the defect's lowest form. The highest saddle over the guest's own element is the solution energy plus the barrier. The guest comes from hexagonal close-packed Re. The host's formation energy takes its carbon from diamond. A relaxation volume is by how much the defect would swell a free crystal, and directions are on the conventional cell's three axes.", "known_errors": "Interstitials' barriers in compounds haven't been checked against measurements. In tests, a final mesh 1.6 times as dense moved 9 barriers by 0.01 eV on average (0.4% of their size, and 0.03 eV at most), and 21 vacancies' formation energies by 0.03 eV on average (1.4% of their size, and 0.13 eV at most). Cells of twice the size moved 14 barriers by 0.09 eV on average (3.0% of their size, and 0.39 eV at most), and 12 vacancies' formation energies by 0.07 eV on average (2.3% of their size, and 0.29 eV at most). VASP in our DFT code's place moved 7 barriers by 0.01 eV on average (0.3% of their size, and 0.02 eV at most), and 4 vacancies' formation energies by 0.01 eV on average (0.3% of their size, and 0.02 eV at most). The search can miss a lower path or form. Of 53 routes that a test searched again, twice as hard and with other potentials, 4 ended with a saddle or a resting form over 0.1 eV lower, and 2 with one that much higher, by up to 23% of the barrier. ", "host": {"name": "HfC", "structure": "rock salt", "space_group": "Fm-3m (225)", "r²SCAN lattice constants, Å": [4.641, 4.641, 4.641], "r²SCAN bulk modulus, GPa": 245, "supercell": "128 sites, at least 13.13 Å from their images", "formation energy, eV per atom": {"r²SCAN": -1.14, "PBEsol": -1.0, "RPBE": -0.97, "optB86b-vdW": -1.05}, "r²SCAN mean Bader charges, e": {"Hf": 2.07, "C": -2.07}, "r²SCAN chemical potentials, in eV from the pure elements'": {"Hf-rich (where C vacancies cost nothing)": {"Hf": -0.84, "C": -1.44}, "C-rich": {"Hf": -2.28, "C": 0.0}}}, "values": {"migration barrier, eV": {"r²SCAN": 0.56, "PBEsol": 0.49, "RPBE": 0.54, "optB86b-vdW": 0.54}, "solution energy, eV": {"r²SCAN": 10.04, "PBEsol": 10.14, "RPBE": 9.61, "optB86b-vdW": 10.01}, "highest saddle over the guest's own element, eV": {"r²SCAN": 10.6, "PBEsol": 10.63, "RPBE": 10.15, "optB86b-vdW": 10.55}, "directions": "That barrier is for travel in all three dimensions.", "agreement": "r²SCAN, PBEsol, RPBE and optB86b-vdW put the migration barrier from 0.49 to 0.56 eV, a spread of 13% of r²SCAN's value."}, "rates": {"about": "Each is log₁₀ of a rate in s⁻¹, as ν exp(−E/kT) with that functional's energy. ν is 2 THz, the frequency in a sine-shaped well of the limiting hop's r²SCAN height, length and mass. That leaves out the entropy and the number of equivalent hops, which can add two or more decades, and an error of 0.1 eV is 0.75 decades at 400 °C.", "one interstitial's passages over the highest saddle": {"100 °C": {"r²SCAN": 4.8, "PBEsol": 5.7, "RPBE": 5.1, "optB86b-vdW": 5.0}, "400 °C": {"r²SCAN": 8.1, "PBEsol": 8.6, "RPBE": 8.3, "optB86b-vdW": 8.2}, "800 °C": {"r²SCAN": 9.7, "PBEsol": 10.0, "RPBE": 9.8, "optB86b-vdW": 9.8}}}, "the lowest form, in r²SCAN": {"form": "The guest lies off the sites, 1.18 Å from the nearest. Empty or shared site: Hf (1.2 Å from the guest). An atom of Hf (2.3 Å from the guest) lies off the sites, 2.08 Å from an atom of C.", "guest's nearest atoms' distances, Å": {"C": [1.95, 1.95, 1.95], "Hf": [2.25]}, "guest's Bader charge, e": 0.49, "guest's Bader volume, Å³": 13.9, "guest's moment, μB": 0.0, "relaxation volume, Å³": 27.5, "atoms around the guest (x y z from it, Å)": "C -0.62 -1.74 -0.62; C 1.74 0.62 -0.62; C -0.62 0.62 1.74; Hf -1.30 1.31 -1.30; Hf 1.81 -1.80 -0.69; Hf -0.69 -1.80 1.81; Hf 1.81 0.69 1.81; C 1.71 -1.71 1.71; C -3.20 0.70 -0.69; C -0.69 0.70 -3.20; C -0.69 3.20 -0.69; Hf 1.62 0.68 -3.02; Hf -0.68 -1.61 -3.02; Hf -3.02 -1.61 -0.68; Hf -3.02 0.68 1.62; Hf 1.62 3.03 -0.68; Hf -0.68 3.03 1.62"}, "the highest saddle, in r²SCAN": {"on a hop in which": "the guest moves 1.36 Å and an atom of Hf moves 1.24 Å", "guest's nearest atoms' distances, Å": {"C": [1.92, 1.93, 2.1], "Hf": [2.23, 2.48]}, "guest's Bader charge, e": 0.59, "guest's Bader volume, Å³": 13.3, "guest's moment, μB": 0.0, "relaxation volume, Å³": 27.0, "atoms around the guest (x y z from it, Å)": "C -1.73 0.18 -0.81; C 0.81 0.18 1.74; C 0.76 -1.81 -0.77; Hf 1.56 0.32 -1.56; Hf -1.75 0.19 1.75; C 0.79 2.29 -0.80; Hf 0.82 -2.18 1.61; Hf -1.61 -2.19 -0.83; Hf -1.54 2.50 -0.82; Hf 0.82 2.50 1.54; C -1.55 -2.14 1.55; C -1.55 2.50 1.54"}, "path": {"about": "Energies here are r²SCAN's with the quicker settings, over form A, which is the lowest with the final ones. These hops can be repeated without end, and each round advances the guest by 2.32 Å along [0 0 1] on average.", "forms": {"A": {"energy, eV": 0.0, "form": "The guest lies off the sites, 1.18 Å from the nearest. Empty or shared site: Hf (1.2 Å from the guest). An atom of Hf (2.3 Å from the guest) lies off the sites, 2.08 Å from an atom of C."}, "B": {"energy, eV": 0.01, "form": "The guest lies off the sites, 1.98 Å from the nearest."}}, "hops": [{"from": "A", "to": "B", "in which": "the guest moves 0.84 Å", "top, eV": 0.27}, {"from": "B", "to": "A", "in which": "the guest moves 0.84 Å", "top, eV": 0.27}, {"from": "A", "to": "A", "in which": "the guest moves 1.36 Å and an atom of Hf moves 1.24 Å", "top, eV": 0.53}]}, "run_times": ["r²SCAN relaxation of the perfect supercell, in our DFT code (128 atoms): 133 s on 16 vCPUs (AMD EPYC).", "r²SCAN single points at the full cutoff, on the fine mesh with a search for lower electronic states, and on the coarse mesh, in our DFT code (128 atoms): 469 s on 32 vCPUs (AMD EPYC).", "single points in PBEsol, RPBE, optB86b-vdW, in our DFT code (128 atoms): 237 s on 8 vCPUs (AMD EPYC).", "relaxations of a reference crystal or molecule in each functional, in our DFT code, 8 runs (2 to 8 atoms): 5 to 24 s each on 8 vCPUs (AMD EPYC).", "a search for forms and paths with the learned potential PET-OMat-S 1.0, which only proposes structures (129 atoms): 716 s on 8 vCPUs (Intel Xeon).", "a stretch of the search for the lowest path, which is many r²SCAN relaxations and elastic bands, in our DFT code (129 atoms): 289 s on one H100.", "r²SCAN single points at the full cutoff, on the fine mesh with a search for lower electronic states, and on the coarse mesh, in our DFT code, 3 runs (129 atoms): 44 to 66 s each on one H100.", "single points in PBEsol, RPBE, optB86b-vdW, in our DFT code (129 atoms): 23 s on one H100."]}